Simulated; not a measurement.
{"subject": "a clean grain boundary", "material": "CoSi (B20)", "boundary": "Σ11 (113) twin boundary", "method": "Plane-wave PAW DFT in our DFT code, at 0 K, without vibrations or spin–orbit coupling. The cell is a periodic bicrystal of 160 atoms, with two equivalent boundaries about 13 Å apart. r²SCAN relaxed its atoms (to 0.01 eV/Å, from a shaken start in place of the program's test for saddles) and its third vector, with the other two held at r²SCAN's bulk lattice. The boundary's energy is the bicrystal's excess over the perfect crystal, on the same k-points in the plane. The work of separation is the energy to part one boundary into two faces in the same repeat, so it has no plastic work and no larger reconstruction. The faces are as the cut leaves them, and may keep part of the boundary. r²SCAN relaxed the faces on a coarser mesh, and their energy is on the bicrystal's. The values in PBEsol and RPBE are single points on r²SCAN's structures, scaled evenly to each method's own bulk volume. The bicrystal's mesh has 64 k-points, a Gaussian smearing of 0.15 eV is extrapolated to none, and the smooth cutoff's middle is 510 eV in r²SCAN, 450 eV in PBEsol and 450 eV in RPBE. The search for lower electronic states was on for these energies.", "search": "Potentials only proposed the structures. 2,870 trials, many with annealing, varied the grains' slide and the boundary's number of atoms, in one coincidence cell alone, at the crystal's own composition. Most ran on the learned potential NEP89, and the learned potential PET-MAD ranked the best. The first two searches, which were independent, ended on the same energy. r²SCAN relaxed 3 candidates, and this is the lowest that ended soundly, or the simplest within 0.003 J/m² plus 0.7% of it. The cut is the weakest that the potential found among 128 flat and wavy ones.", "lab_check": "Our energies of conducting compounds' boundaries have no lab check, as we found no usable measurement.", "our_tests": "These are of samples from all our crystals. Of 62 boundaries searched again, about three times as long and from other seeds, 4 fell by 3 to 5% in energy and no other by over 1%. In 30, grains 1.7 times as thick changed the energy by 1.3% on average (at most 6.5%), and the excess volume by 0.03 Å (10% of its mean). Relaxing 13 again, with no symmetry and the program's own tolerances and test for saddles, left 12 within 0.5%, while one grain of the other transformed. On six, VASP's r²SCAN was within 3% of our DFT code's in the work of separation, and in the energy within 4%, or 0.003 J/m² for a twin of 0.02.", "doubts": ["Its work of separation is an upper bound, as a larger repeat or a further search may find a weaker cut.", "Some of these results are doubtful; see the notes after them."], "geometry": {"relation": "The upper grain is the lower one turned by 180° about the boundary's normal.", "disorientation_deg": 50.5, "lower_grain's_directions": {"x": "[1-10]", "y": "[33-2]"}, "r²SCAN_lattice_constants_A": [4.382, 4.382, 4.382], "in_series": ["twins by 180° on planes through [1-10], at 50.5° (twice the plane's angle to (001))", "twins by 180° on planes through [11-2], at 63.0° (twice the plane's angle to (1-10))", "the misorientation of the (113) twin, on other planes through [1-10], at 0.0° (the plane's inclination to (113))"]}, "boundary_energy_J_m2": {"r²SCAN": 1.217, "PBEsol": 1.222, "RPBE": 1.031}, "work_of_separation_J_m2": {"r²SCAN": 3.35, "PBEsol": 4.03, "RPBE": 2.99}, "agreement": "The methods agree on the sign of the boundary's energy, and span 16% of r²SCAN's value. The methods agree on the sign of the work of separation, and span 31% of r²SCAN's value.", "r²SCAN_plain_faces": {"about": "r²SCAN relaxed the perfect crystal's slab, 14 Å thick or more and in its smallest repeat, at the flat cut on this plane that the potential found weakest. Where the grains' planes differ, it's the mean of their two slabs. The work to those faces is the work of that cleaving less the boundary's energy.", "work_of_cleaving_the_perfect_crystal_J_m2": 4.57, "work_of_separation_to_those_faces_J_m2": 3.36}, "r²SCAN_form": {"about": "A bond joins unlike atoms within 2.99 Å, so any between like atoms go uncounted. An atom is disturbed if its nearest shells, of twelve or more atoms, lie, as a root mean square, over a tenth of the shortest bond from their places in either grain. A hole's radius is the distance from its middle to the nearest nucleus. Counts are for one boundary.", "excess_volume_A3_per_A2": 0.24, "repeat_in_coincidence_cells": 1, "repeat's_area_A2": 63.7, "the_boundary's_plane_is": "no mirror or glide plane", "disturbed_atoms_per_nm2": 39.2, "net_bonds_missing_per_nm2": 9.4, "bonds_cut_in_separation_per_nm2": 28.3, "shortest_distances_A": {"bicrystal": {"Co–Co": 2.59, "Co–Si": 2.15, "Si–Si": 2.35}, "bulk": {"Co–Co": 2.7, "Co–Si": 2.29, "Si–Si": 2.71}}, "roomiest_hole's_radius_A": {"bicrystal": 2.07, "bulk": 1.79}}, "r²SCAN_sites": {"about": "The 12 most disturbed of the boundary's unlike sites, and then the bulk's.", "columns": ["element", "height_over_the_boundary_A", "in_each_repeat", "bonds", "shortest_bond_A", "mean_bond_A", "voronoi_volume_A3", "bader_charge_e", "moment_muB"], "rows": [["Si", -0.42, 1, 5, 2.15, 2.24, 10.6, 0.6, 0.0], ["Co", -0.25, 1, 7, 2.23, 2.41, 11.3, -0.5, 0.0], ["Si", 0.45, 1, 6, 2.24, 2.36, 11.6, 0.41, -0.01], ["Co", 0.56, 1, 6, 2.23, 2.34, 11.3, -0.5, 0.25], ["Si", -0.75, 1, 7, 2.31, 2.36, 10.8, 0.39, -0.01], ["Co", -1.11, 1, 6, 2.24, 2.32, 11.4, -0.53, 0.09], ["Si", 0.48, 1, 6, 2.22, 2.29, 10.3, 0.55, 0.0], ["Co", 0.51, 1, 6, 2.23, 2.3, 10.7, -0.61, -0.06], ["Co", 1.31, 1, 7, 2.18, 2.35, 10.8, -0.66, 0.16], ["Si", -1.04, 1, 6, 2.27, 2.37, 11.6, 0.57, 0.0], ["Co", -0.86, 1, 6, 2.22, 2.32, 11.2, -0.51, -0.21], ["Si", -1.09, 1, 7, 2.26, 2.37, 11.0, 0.47, 0.0], ["Co", "bulk", null, 7, 2.29, 2.35, 10.5, -0.53, 0.0], ["Si", "bulk", null, 7, 2.29, 2.35, 10.6, 0.53, 0.0]]}, "r²SCAN_other_forms": [{"repeat_in_coincidence_cells": 1, "boundary_energy_J_m2": 1.249, "excess_volume_A3_per_A2": 0.35}, {"repeat_in_coincidence_cells": 1, "boundary_energy_J_m2": 1.286, "excess_volume_A3_per_A2": 0.32}], "r²SCAN_structure": {"about": "The relaxed bicrystal, in Cartesian Å. One boundary lies at z = 13.45, and the other at about 0.", "cell": [[6.198, 0.0, 0.0], [3.099, 10.278, 0.0], [0.0, 0.0, 26.907]], "atoms": ["Si 3.90 7.05 0.45", "Si 3.40 1.94 0.48", "Co 1.24 2.81 0.49", "Co 1.93 0.19 0.51", "Co 2.11 5.32 0.56", "Si 5.90 1.05 0.58", "Co 2.88 9.05 1.31", "Si 7.55 7.22 1.51", "Si 6.91 9.88 1.69", "Si 6.51 4.70 1.74", "Co 5.07 2.91 1.82", "Co 5.32 8.10 1.88", "Co 4.44 5.55 2.09", "Si 2.89 3.87 2.13", "Co 2.83 1.62 2.62", "Si 4.41 10.06 2.71", "Si 0.72 2.38 2.98", "Si 3.47 7.51 3.06", "Co 5.30 0.60 3.12", "Co 1.96 5.75 3.18", "Co 7.53 8.39 3.42", "Si 5.96 6.66 3.54", "Co 5.96 4.38 3.92", "Si 4.41 2.56 4.00", "Si 3.84 5.19 4.35", "Si 3.45 0.07 4.36", "Co 2.21 3.42 4.45", "Co 5.07 8.58 4.49", "Co 1.32 0.90 4.69", "Si 2.87 9.47 4.85", "Co 2.87 7.20 5.26", "Si 7.51 5.37 5.35", "Si 6.54 2.86 5.66", "Si 6.94 8.00 5.69", "Co 5.06 1.09 5.79", "Co 5.32 6.23 5.80", "Co 4.41 3.70 6.00", "Si 2.87 1.99 6.16", "Co 5.96 10.01 6.58", "Si 4.41 8.18 6.67", "Si 3.45 5.67 6.99", "Si 0.74 0.52 6.99", "Co 1.97 3.89 7.10", "Co 8.42 9.04 7.13", "Co 7.51 6.50 7.34", "Si 5.96 4.79 7.48", "Co 5.97 2.53 7.88", "Si 4.42 0.70 7.98", "Si 3.84 3.33 8.30", "Si 6.54 8.47 8.33", "Co 2.23 1.55 8.43", "Co 5.06 6.70 8.44", "Co 4.41 9.30 8.68", "Si 2.86 7.60 8.82", "Co 2.87 5.35 9.21", "Si 1.33 3.52 9.28", "Si 0.35 0.98 9.63", "Si 6.93 6.15 9.65", "Co 5.33 4.37 9.72", "Co 8.16 9.50 9.78", "Co 4.43 1.83 9.98", "Si 2.88 0.11 10.14", "Co 5.97 8.14 10.55", "Si 4.42 6.32 10.62", "Si 3.48 3.81 10.94", "Co 2.01 2.03 10.99", "Si 3.81 8.95 11.00", "Co 2.19 7.18 11.10", "Co 7.54 4.64 11.27", "Si 6.00 2.95 11.36", "Co 5.96 0.72 11.88", "Si 7.53 9.09 11.98", "Co 5.08 4.79 12.34", "Si 6.54 6.52 12.37", "Si 3.85 1.43 12.41", "Co 5.24 9.96 12.47", "Co 4.38 7.43 12.60", "Si 2.88 5.68 12.71", "Si 1.44 1.74 13.04", "Co 3.07 3.41 13.20", "Si 5.40 3.22 13.91", "Si 5.90 8.34 13.93", "Co 8.06 7.47 13.95", "Co 7.37 10.09 13.96", "Co 7.19 4.96 14.02", "Si 3.39 9.23 14.03", "Co 6.41 1.23 14.77", "Si 1.75 3.05 14.96", "Si 2.39 0.40 15.14", "Si 2.78 5.58 15.19", "Co 4.22 7.37 15.27", "Co 3.97 2.18 15.33", "Co 4.86 4.73 15.54", "Si 6.41 6.40 15.59", "Co 6.46 8.66 16.07", "Si 4.89 0.22 16.16", "Si 8.57 7.90 16.43", "Si 5.83 2.77 16.51", "Co 3.99 9.67 16.57", "Co 7.33 4.53 16.63", "Co 1.77 1.88 16.87", "Si 3.33 3.62 16.99", "Co 3.34 5.89 17.38", "Si 4.88 7.72 17.46", "Si 5.46 5.09 17.80", "Si 5.85 10.21 17.81", "Co 7.09 6.86 17.90", "Co 4.22 1.70 17.94", "Co 7.98 9.37 18.15", "Si 6.42 0.81 18.30", "Co 6.43 3.07 18.71", "Si 1.78 4.91 18.80", "Si 2.75 7.42 19.12", "Si 2.36 2.27 19.14", "Co 4.23 9.18 19.25", "Co 3.98 4.05 19.25", "Co 4.88 6.58 19.46", "Si 6.43 8.29 19.61", "Co 3.33 0.27 20.03", "Si 4.88 2.10 20.12", "Si 5.85 4.61 20.44", "Si 8.56 9.75 20.45", "Co 7.33 6.38 20.56", "Co 0.88 1.24 20.58", "Co 1.78 3.77 20.80", "Si 3.33 5.49 20.93", "Co 3.33 7.75 21.34", "Si 4.88 9.57 21.44", "Si 5.46 6.95 21.76", "Si 2.75 1.81 21.78", "Co 7.07 8.72 21.88", "Co 4.24 3.58 21.89", "Co 4.88 0.98 22.13", "Si 6.43 2.68 22.27", "Co 6.43 4.93 22.66", "Si 7.97 6.76 22.73", "Si 8.95 9.30 23.08", "Si 2.37 4.13 23.11", "Co 3.97 5.90 23.17", "Co 1.14 0.78 23.23", "Co 4.87 8.45 23.44", "Si 6.42 10.17 23.59", "Co 3.33 2.13 24.01", "Si 4.88 3.96 24.08", "Si 5.82 6.47 24.39", "Co 7.29 8.24 24.44", "Si 5.48 1.33 24.45", "Co 7.10 3.09 24.56", "Co 1.75 5.63 24.72", "Si 3.30 7.33 24.81", "Co 3.33 9.55 25.33", "Si 1.77 1.19 25.43", "Co 4.21 5.48 25.80", "Si 2.76 3.76 25.82", "Si 5.44 8.85 25.87", "Co 4.06 0.32 25.92", "Co 4.92 2.85 26.05", "Si 6.42 4.60 26.16", "Si 7.86 8.54 26.49", "Co 6.23 6.87 26.65"]}, "notes_on_the_results": {"doubts": ["r²SCAN gives this crystal's boundaries and faces moments that are weaker or absent in our other methods, and which may be its error. ", "In r²SCAN the bicrystal is spin-polarised.", "In r²SCAN, PBEsol and RPBE the cleaved cell is spin-polarised."]}, "run_times": ["search for the boundary's low forms, on the learned potential NEP89 (in LAMMPS) and the learned potential PET-MAD, 2 runs: 1,449 to 1,474 s each on 16 vCPUs (Intel Xeon).", "r²SCAN relaxation of the bulk, in our DFT code (8 atoms): 51 s on 16 vCPUs (AMD EPYC).", "r²SCAN relaxation of one form of the boundary, with single points of it and of the perfect crystal, in our DFT code, 3 runs (156 to 160 atoms): 518 to 589 s each on 32 vCPUs (AMD EPYC).", "r²SCAN single points of the bicrystal and the perfect crystal, in our DFT code (160 atoms): 4,793 s on 32 vCPUs (AMD EPYC).", "search for the weakest cut, on the learned potential PET-MAD (160 atoms): 198 s on 16 vCPUs (AMD EPYC).", "r²SCAN relaxation and single point of the cleaved cell, in our DFT code (160 atoms): 653 s on one H100.", "PBEsol relaxation of the bulk, in our DFT code (8 atoms): 31 s on 16 vCPUs (AMD EPYC).", "PBEsol single points of the bicrystal and the perfect crystal, in our DFT code (160 atoms): 51 s on one H100.", "PBEsol single point of the cleaved cell, in our DFT code (160 atoms): 119 s on one H100.", "RPBE relaxation of the bulk, in our DFT code (8 atoms): 30 s on 16 vCPUs (AMD EPYC).", "RPBE single points of the bicrystal and the perfect crystal, in our DFT code (160 atoms): 54 s on one H100.", "RPBE single point of the cleaved cell, in our DFT code (160 atoms): 2,064 s on 32 vCPUs (Intel Xeon).", "r²SCAN single points of the bicrystal and the perfect crystal, in our DFT code, 2 runs (156 atoms): 199 to 316 s each on one H100.", "search for the perfect crystal's weakest flat cut, on the learned potential PET-MAD (88 atoms): 42 s on 8 vCPUs (Intel Xeon).", "r²SCAN relaxation and single point of the cleaved cell, in our DFT code (88 atoms): 2,848 s on 32 vCPUs (AMD EPYC)."]}